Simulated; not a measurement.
{"title": "A molecule breaks one of a surface atom's bonds (the etchant: HF; the proton's relay: a group of the surface; the surface: amorphous SiO₂ with 1.4 free OH per nm²; the site: 2; the bond: to OH; the atom's end groups: (OH); the atom's bonds to the solid: 3)", "sort": "a molecule breaks one of a surface atom's bonds", "series": [{"series": "A molecule breaks one of a surface atom's bonds (the etchant: HF; the surface: amorphous SiO₂ with 1.4 free OH per nm²; the site: 2; the bond: to OH; the atom's end groups: (OH); the atom's bonds to the solid: 3)", "what_changes": "the proton's relay", "here": "a group of the surface"}, {"series": "A molecule breaks one of a surface atom's bonds (the etchant: HF; the proton's relay: a group of the surface; the atom's end groups: (OH); the atom's bonds to the solid: 3; the kind of bond: an end group's)", "what_changes": "the surface and its site", "here": "amorphous SiO₂ with 1.4 free OH per nm²; site 2; (*O)₃Si(OH); bond to OH"}], "method": "The structures were to be converged with r²SCAN+rVV10 on a slab, in VASP 6.6.1, after any search for them with a learned potential.", "no_result": "The step wasn't searched, since no OH or NH group lies near enough to relay the proton."}